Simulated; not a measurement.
{"formula": "Ba2CaH6", "space_group": "P-3m1", "property": "effective masses", "method": {"name": "r²SCAN without spin–orbit coupling or phonons, as the bare bands' conductivity masses, averaged over each edge's carriers at 300 K", "program": "The DFT code and BoltzTraP2 26.3.1", "known_error": "In our tests against HSE06 with spin–orbit coupling, r²SCAN's mean masses were 8% off for the electrons of 12 semiconductors and 13% off for the holes of nine, which were mostly too light."}, "notes": ["A carrier's mass is the harmonic mean over directions.", "The distance to the next band is the least at one k-point, among the states within 0.1 eV of the edge.", "Coordinates of k are in the reciprocal axes of the conventional cell.", "The remaining notes are on the crystal's structure and ground state.", "The gap in r²SCAN is typically 20 to 30% too narrow, by our tests."], "structure": {"cell": {"a": 6.181, "c": 4.396}, "sites": [["Ba", "2d", "1/3", "2/3", 0.2695], ["Ca", "1a", 0, 0, 0], ["H", "6i", 0.1839, 0.8161, 0.7624]], "relaxed_in": "r²SCAN", "starting_structure": "a guess, made by putting other elements into another crystal's structure, and relaxing or resizing it with learned potentials"}, "values": {"electron_mass_mₑ": 0.56, "electron_masses_by_direction_mₑ": {"in the ab plane": 0.46, "along c": 0.98}, "electron_density_of_states_mass_mₑ": 2.0, "effective_density_of_conduction_states_at_300_K_per_cm3": 6.9e+19, "conduction_bottom_at": "near k = (0, 0.45, 0.33)", "distance_to_the_next_conduction_band_eV": 0.53, "hole_mass_mₑ": 0.48, "hole_masses_by_direction_mₑ": {"in the ab plane": 0.73, "along c": 0.28}, "hole_density_of_states_mass_mₑ": 0.81, "effective_density_of_valence_states_at_300_K_per_cm3": 1.8e+19, "valence_top_at": "K", "distance_to_the_next_valence_band_eV": 1.1}, "ground_state": {"method": "r²SCAN", "program": "dft", "energy_above_hull_meV_per_atom": 46, "magnetic_order": "none"}, "run_times": {"this_property": ["r²SCAN single point with band energies, 2 runs (9 atoms, 72 k-points): 4 s (bands at 20 k-points) and 8 s (bands at 62 k-points) on 4 vCPUs.", "r²SCAN single point with band energies, 4 runs (9 atoms, 72 k-points): from 4 s (bands at 266 k-points) to 8 s (bands at 320 k-points) on 16 vCPUs (Intel Xeon), summing to 23 s.", "BoltzTraP2, band interpolation and Boltzmann transport (9 atoms, 3 bands, 556 irreducible k-points): 37 s on 4 vCPUs (AMD EPYC).", "Together these used 9.4 vCPU-minutes."]}}